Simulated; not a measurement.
{"formula": "CmVO4", "space_group": "I4_1/amd", "property": "altermagnetism and spin splitting", "method": {"name": "r²SCAN", "program": "dft", "known_error": "Its classing of a given order agreed with a second analysis for all 137 antiferromagnets in our tests, so it is as sure as the calculated order and structure."}, "notes": ["The values leave out spin–orbit coupling.", "The remaining notes are on the crystal's structure and ground state.", "Nearly all the compounds of Cm from which the hull is built are copies of like elements' compounds, so a missing competing phase is likelier than usual.", "The gap in r²SCAN is typically 20 to 30% too narrow, by our tests.", "With spin–orbit coupling a gap in r²SCAN is usually too narrow, so it needn't be nearer the real one than the gap without.", "r²SCAN can choose the wrong magnetic order, or give one to a crystal that really has none."], "values": {"is_altermagnet": false, "largest_spin_moment_within_a_sphere_μB": 6.44}, "structure": {"origin_choice": 2, "cell": {"a": 7.302, "c": 6.415}, "sites": [["Cm", "4a", 0, 0.75, 0.125], ["V", "4b", 0, 0.25, 0.375], ["O", "16h", 0, 0.0689, 0.2059]], "relaxed_in": "r²SCAN", "starting_structure": "a guess, made by putting other elements into another crystal's structure, with its cell estimated from like compounds, by learned potentials and a fit to DFT's volumes"}, "ground_state": {"method": "r²SCAN", "program": "dft", "energy_above_hull_meV_per_atom": 0, "magnetic_order": "antiferromagnetic"}, "notes_on_the_results": {"notes": ["In the calculated order, spins are opposed in all of the Cm–Cm pairs at 3.99 Å. The real crystal's pattern can be another.", "It isn't an altermagnet, since an inversion takes one spin's atoms to the other's, which makes the two spins' bands the same at every k-point. None of the orders that were searched is one."]}}